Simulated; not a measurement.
{"formula": "Zr3Mn2Al", "space_group": "P4/mmm", "property": "magnetocrystalline anisotropy and orbital moments", "method": {"name": "r²SCAN with spin–orbit coupling, in the projected form, by second variation, summed by tetrahedra", "program": "dft", "known_error": "On 20 ferromagnetic metals in our tests, given their measured structures and orders, it had the measured easy direction for 16 and the anisotropy constant within a factor of two for 10, but another order can reverse its sign. r²SCAN has no unique form for spins that can tilt. On 60 random magnets with small cells, in the DFT code but with smearing, older PAW data and coarser k-meshes, the spin–orbit part in its multicollinear form, which we trust less, differed from the projected form's by a median of 21%, and had the other sign for 6. In the projected form, second variation came within 10% of self-consistent runs for 56 of the 58 of those that had both."}, "notes": ["These values belong to the calculated collinear order, which may well not be the real one, and another order would have others.", "The anisotropy is for 0 K, and includes the dipolar energy. We haven't tested the orbital moments against measurements.", "An element's sites are numbered as they come in the structure.", "The remaining notes are on the crystal's structure and ground state.", "r²SCAN can give a metal moments that are too large, or that the real one lacks, and can choose the wrong order.", "r²SCAN's large moments on Mn made several metals' volumes over 5% too large in our tests."], "caution": "The crystal's structure or ground state is in some doubt; see the notes after the results.", "values": {"anisotropy_constant_MJ_per_m3": -0.038, "anisotropy_energy_meV_per_magnetic_atom": -0.014, "easy_plane_at_right_angles_to": "c", "direction_is_clear_of_the_k_point_error": false, "orbital_moments_μB": {"spins along c": {"Zr2": -0.013, "Mn": -0.003}, "spins along a": {"Zr2": -0.008, "Mn": 0.002}}}, "structure": {"cell": {"a": 3.068, "c": 12.122}, "sites": [["Zr", "1a", 0, 0, 0], ["Zr", "2g", 0, 0, 0.3314], ["Mn", "2h", 0.5, 0.5, 0.1654], ["Al", "1d", 0.5, 0.5, 0.5]], "relaxed_in": "r²SCAN", "starting_structure": "a guess, made by putting other elements into a known structure and scaling its cell"}, "ground_state": {"method": "r²SCAN", "program": "dft", "energy_above_hull_meV_per_atom": 112, "magnetic_order": "antiferromagnetic"}, "notes_on_the_results": {"notes": ["In the calculated order, spins are parallel out to 3.07 Å, and opposed in all of the Mn–Mn pairs at 4.01 Å and in none at 4.34 Å. The real crystal's pattern can be another.", "Spin–orbit coupling is added to the collinear state by second variation. In r²SCAN the spin moments within atomic spheres are Zr2 ±0.33, Mn ±3.68 μB. The magnetic atoms are taken to be those of Mn.", "The spins come out lying in the plane at right angles to c. Along c they cost 0.0135 meV per magnetic atom more, so K = −0.0380 MJ/m³, to within about 0.0321 from the k-points and how they are summed. K is too near its error, so which direction is easier isn't settled.", "In meV per magnetic atom, the energy along a less that along c is made of +0.150 from spin–orbit coupling in second variation with smearing, −0.017 from removing the smearing and −0.146 from the dipolar fields between the atoms (without a sample's shape). Half the change in each element's spin–orbit energy is Zr +0.133, Mn +0.015, Al +0.000. That splits what two elements cause together equally between them, and would add up to the first part if second order were exact.", "Orbital moments are means over a site's atoms, projected on orthogonalised (Löwdin) atomic orbitals, in second variation, and positive where parallel to the atom's spin.", "The dipolar part is summed over the spin density of the run without spin–orbit coupling. It leaves out each atom's field on itself, taking an atom to be all the points that lie nearest to it. With touching spheres as the atoms, it would be −0.147 meV per magnetic atom, in place of −0.146.", "In its projected form, r²SCAN sees the spin density only along the direction that is being tested, so a tilt of the spins away from that direction has no exchange field.", "The finest k-mesh has 11,664 points. The directions' energies are summed on it by tetrahedra, which have no smearing but converge more slowly with the k-mesh. The density, the spin and orbital moments and the elements' shares have a Gaussian smearing of 0.1 eV. The PAW data and the cutoff, of 528 eV, are the defaults of the DFT code.", "The remaining notes are on the crystal's structure and ground state.", "The crystal's relaxation moved far from the starting structure."]}, "run_times": {"this_property": ["r²SCAN single point (6 atoms, 432 k-points, spin-polarised): 21 s on 4 vCPUs (Intel Xeon).", "NumPy and SciPy, dipolar sum over the spin density: 3 s on 4 vCPUs (Intel Xeon).", "r²SCAN single point with force-theorem magnetic anisotropy, continued from the converged state, 2 runs (6 atoms, 432 k-points, spin-polarised): 2.9 min (3,456-point k-mesh for the non-self-consistent bands) and 5.6 min (11,664-point k-mesh for the non-self-consistent bands) on 4 vCPUs (Intel Xeon).", "Together these used 35 vCPU-minutes."]}}